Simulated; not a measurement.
{"material": "P6₃mc MgTe(10-10) on P4₂/mnm MgF₂(100)", "family": "junctions of semiconductors and insulators", "design": {"substrate": "MgF2", "film": "MgTe", "fit": 1}, "method": "One abrupt interface between two stoichiometric slabs in vacuum, at 0 K, with the film strained to the substrate. Indices are on the axes of each space group's standard setting. Each crystal was relaxed beforehand in r²SCAN+rVV10 in VASP. The learned potential PET-MAD ranked its faces and endings, and with D3 chose the arrangement, and but for magnetic metals and some other magnets set the film's thinning and inner displacements and each slab's far face, which DFT holds as they are. r²SCAN+rVV10 in our DFT code (PAW, 480 eV, dipole correction) relaxed up to 6 Å on each side of the interface, and the same atoms of each slab alone, for up to three pairs of endings. The values are those of the pair with the highest work of separation less the cost of its two cuts, which is the potential's less what the bare slabs gain in DFT. Band edges are those of the unstrained bulk crystals in HSE06, plus any spin–orbit shift from r²SCAN in VASP, lined up by the atoms' potentials in each slab's middle, and followed to the interface along any field there.", "check_against_measurements": {"summary": "The valence offsets were compared with published measurements on 103 pairs, whatever face was measured, and the conduction offsets on 40, many of them derived from measured gaps. They were 0.91 and 0.93 eV off (root mean square). Half of the valence offsets were within 0.38 eV, but 19 missed by over 1 eV, and the worst by 3.9 eV. Sorted afterwards, those with a face that is said to be made neutral by a partly filled plane, or with a warning of a field, did no better than predicting no change, and those with a gap of over 6 eV were about 1.2 eV off. The work and the dipole are unchecked. About a fifth of the library was added after this comparison: most of its magnets, ordered alloys and semimetals, every crystal of over 24 atoms, and those with Pr, Nd or a noble gas.", "properties": {"valence offset": {"bar": "missed, with a mean error in a change of 0.92 eV, against a bar of 0.35 and 1.76 for predicting no change", "least_change_taken_as_resolved": "0.95 eV"}, "conduction offset": {"bar": "missed, with a mean error in a change of 0.70 eV, against a bar of 0.35 and 1.42 for predicting no change", "least_change_taken_as_resolved": "0.95 eV"}}}, "warnings": ["Nothing tests how far the two crystals would react in time, or whether this interface could be grown. Other faces, endings or oxygen contents can give very different values."], "substrate": {"formula": "MgF2", "space_group": "P4_2/mnm", "lattice_lengths_A": [4.586, 4.586, 3.027], "face": "(100)", "cells_in_the_ending": 1, "outer_planes_before_relaxing": "F, Mg at 0.9 Å, F at 1.8 Å, F at 2.3 Å", "on_the_relaxed_bare_face": "each element's outermost atom lies at a depth of 0.0 Å for F and 1.0 Å for Mg", "hse06_gap_eV": 9.63, "r2scan_rvv10_gap_without_spin_orbit_coupling_eV": 8.14, "spin_orbit_coupling_included": false, "bare_ionisation_energy_eV": 11.62, "bare_electron_affinity_eV": 1.99}, "film": {"formula": "MgTe", "space_group": "P6_3mc", "lattice_lengths_A": [4.554, 4.554, 7.436], "face": "(10-10)", "cells_in_the_ending": 1, "outer_planes_before_relaxing": "MgTe, MgTe at 1.3 Å", "on_the_relaxed_bare_face": "each element's outermost atom lies at a depth of 0.0 Å for Te and 0.9 Å for Mg", "note": "The lattice lengths are the unstrained crystal's, and the bare levels the strained film's.", "hse06_gap_eV": 3.11, "r2scan_rvv10_gap_without_spin_orbit_coupling_eV": 3.15, "spin_orbit_coupling_included": true, "bare_ionisation_energy_eV": 6.29, "bare_electron_affinity_eV": 3.17}, "fit": "2 cells of MgTe(10-10) on 5 of MgF₂(100), with [1-210] along [010], in 69.4 Å² and 160 atoms; the film is strained by +1.8% and +0.7% in the plane and −1.1% along its normal", "values": {"valence_offset_eV": 5.5, "conduction_offset_eV": -1.02, "work_of_separation_J_per_m2": 0.42, "shortest_distance_across_A": 2.0, "interface_dipole_eV": 0.17, "alignment": "straddling (type I), with the lower conduction edge in MgTe and the higher valence edge in MgTe"}, "standard_errors": {}, "definitions": {"valence_offset_eV": "The film's valence edge less the substrate's.", "conduction_offset_eV": "The film's conduction edge less the substrate's.", "work_of_separation_J_per_m2": "The energy to part the interface into two relaxed slabs, with the film still strained.", "shortest_distance_across_A": "The shortest distance between an atom of the substrate and one of the film.", "interface_dipole_eV": "How far joining raises the film's levels against the substrate's, from where a common vacuum level puts them."}, "search": ["the learned potential PET-MAD, with D3's dispersion, relaxed 32 placings, and has a work of separation of 0.46 J/m² for this one", "MgF₂ ends, before relaxing and in one cell of its face, in F, Mg at 0.9 Å, F at 1.8 Å, F at 2.3 Å", "MgTe ends, before relaxing and in one cell of its face, in MgTe, MgTe at 1.3 Å"], "other_endings": [], "bonding": "shortest distance across 2.00 Å (Mg–F, the film's atom first); contacts within 1.17 times their covalent radii and 0.7 Å of both atoms' shortest: Mg–F 2.9 per nm² at 2.00–2.02 Å, Te–Mg 2.9 per nm² at 2.99–3.02 Å", "structure": {"cell_A": [[0.0, 4.586, 0.0], [-15.133, 0.0, 0.0], [0.0, 0.0, 50.4]], "symbols": "F Mg F F Mg F F Mg F F Mg F F Mg F F Mg F F Mg F F Mg F F Mg F F Mg F F Mg F F Mg F F Mg F F Mg F F Mg F F Mg F F Mg F F Mg F F Mg F F Mg F F Mg F F Mg F F Mg F F Mg F F Mg F F Mg F F Mg F F Mg F F Mg F F Mg F F Mg F F Mg F F Mg F F Mg F F Mg F F Mg F F Mg F F Mg F F Mg F F Mg F Mg Te Mg Te Mg Te Mg Te Mg Te Mg Te Mg Te Mg Te Mg Te Mg Te Mg Te Mg Te Mg Te Mg Te Mg Te Mg Te Mg Te Mg Te Mg Te Mg Te", "substrate_atoms": 120, "positions_from_the_learned_potential_A": [[-12.11, 1.64, 6.66], [-10.59, 2.24, 7.64], [-12.11, 3.31, 8.49], [-10.59, 0.95, 9.1], [-12.11, 0.0, 9.98], [-10.59, 3.66, 10.86], [-12.11, 1.37, 11.39], [-10.59, 2.29, 12.29], [-12.11, 3.2, 13.19], [-10.59, 0.9, 13.67], [-12.11, 0.0, 14.58], [-10.59, 3.68, 15.48], [-12.11, 1.39, 15.97], [-10.59, 2.29, 16.87], [-12.11, 3.2, 17.78], [-10.59, 0.9, 18.26], [-12.11, 0.0, 19.17], [-10.6, 3.67, 20.09], [-12.13, 1.37, 20.63], [-10.61, 2.28, 21.48], [-12.05, 3.25, 22.46], [-10.62, 0.96, 23.0], [-12.17, 4.56, 23.96], [-10.39, 4.21, 25.04], [-9.08, 1.64, 6.66], [-7.57, 2.24, 7.64], [-9.08, 3.31, 8.49], [-7.57, 0.95, 9.1], [-9.08, 0.0, 9.98], [-7.57, 3.66, 10.86], [-9.08, 1.37, 11.39], [-7.57, 2.29, 12.29], [-9.08, 3.2, 13.19], [-7.57, 0.9, 13.67], [-9.08, 0.0, 14.58], [-7.57, 3.68, 15.48], [-9.08, 1.39, 15.97], [-7.57, 2.29, 16.87], [-9.08, 3.2, 17.78], [-7.57, 0.9, 18.26], [-9.08, 0.0, 19.17], [-7.58, 3.67, 20.08], [-9.08, 1.33, 20.63], [-7.55, 2.29, 21.48], [-9.1, 3.19, 22.38], [-7.51, 1.02, 22.99], [-9.01, 4.57, 23.68], [-7.62, 3.81, 24.75], [-6.05, 1.64, 6.66], [-4.54, 2.24, 7.64], [-6.05, 3.31, 8.49], [-4.54, 0.95, 9.1], [-6.05, 0.0, 9.98], [-4.54, 3.66, 10.86], [-6.05, 1.37, 11.39], [-4.54, 2.29, 12.29], [-6.05, 3.2, 13.19], [-4.54, 0.9, 13.67], [-6.05, 0.0, 14.58], [-4.54, 3.68, 15.48], [-6.05, 1.39, 15.97], [-4.54, 2.29, 16.87], [-6.05, 3.2, 17.78], [-4.54, 0.9, 18.26], [-6.05, 0.0, 19.17], [-4.54, 3.67, 20.08], [-6.05, 1.37, 20.59], [-4.56, 2.32, 21.49], [-6.08, 3.28, 22.35], [-4.57, 1.0, 22.96], [-5.99, 4.46, 23.95], [-4.36, 3.49, 24.43], [-3.03, 1.64, 6.66], [-1.51, 2.24, 7.64], [-3.03, 3.31, 8.49], [-1.51, 0.95, 9.1], [-3.03, 0.0, 9.98], [-1.51, 3.66, 10.86], [-3.03, 1.37, 11.39], [-1.51, 2.29, 12.29], [-3.03, 3.2, 13.19], [-1.51, 0.9, 13.67], [-3.03, 0.0, 14.58], [-1.51, 3.68, 15.48], [-3.03, 1.39, 15.97], [-1.51, 2.29, 16.87], [-3.03, 3.2, 17.78], [-1.51, 0.9, 18.26], [-3.03, 0.0, 19.17], [-1.5, 3.67, 20.04], [-3.05, 1.34, 20.59], [-1.5, 2.27, 21.37], [-2.94, 3.23, 22.27], [-1.5, 0.95, 22.85], [-3.07, 4.58, 23.61], [-1.66, 4.56, 25.05], [-0.0, 1.64, 6.66], [-13.62, 2.24, 7.64], [-0.0, 3.31, 8.49], [-13.62, 0.95, 9.1], [-0.0, 0.0, 9.98], [-13.62, 3.66, 10.86], [-15.13, 1.37, 11.39], [-13.62, 2.29, 12.29], [0.0, 3.2, 13.19], [-13.62, 0.9, 13.67], [0.0, 0.0, 14.58], [-13.62, 3.68, 15.48], [0.0, 1.39, 15.97], [-13.62, 2.29, 16.87], [0.0, 3.2, 17.78], [-13.62, 0.9, 18.26], [0.0, 0.0, 19.17], [-13.62, 3.68, 20.12], [-15.09, 1.37, 20.59], [-13.61, 2.34, 21.54], [-0.09, 3.24, 22.36], [-13.64, 1.02, 23.02], [-0.02, 4.58, 23.77], [-13.76, 3.55, 24.52], [-14.25, 2.94, 42.91], [-9.21, 2.93, 43.74], [-9.94, 0.64, 42.36], [-12.84, 0.64, 42.26], [-13.76, 0.65, 39.6], [-9.0, 0.65, 39.67], [-9.95, 2.95, 38.38], [-12.76, 2.95, 38.38], [-13.73, 2.95, 35.76], [-8.98, 2.95, 35.76], [-9.95, 0.65, 34.48], [-12.76, 0.65, 34.48], [-13.73, 0.65, 31.86], [-8.98, 0.65, 31.86], [-9.93, 2.93, 30.55], [-12.74, 2.97, 30.63], [-13.74, 3.24, 28.01], [-8.95, 2.63, 27.95], [-10.23, 0.26, 26.92], [-12.86, 0.96, 26.76], [-6.68, 2.94, 42.91], [-1.64, 2.93, 43.74], [-2.38, 0.64, 42.36], [-5.27, 0.64, 42.26], [-6.2, 0.65, 39.6], [-1.43, 0.65, 39.67], [-2.38, 2.95, 38.38], [-5.19, 2.95, 38.38], [-6.17, 2.95, 35.76], [-1.41, 2.95, 35.76], [-2.38, 0.65, 34.48], [-5.19, 0.65, 34.48], [-6.17, 0.65, 31.86], [-1.41, 0.65, 31.86], [-2.43, 2.94, 30.61], [-5.22, 2.96, 30.59], [-6.14, 3.13, 27.9], [-1.38, 2.75, 28.04], [-2.44, 0.41, 26.86], [-5.16, 0.86, 26.69]], "relaxed_positions_A": [[-12.11, 1.64, 6.66], [-10.59, 2.24, 7.64], [-12.11, 3.31, 8.49], [-10.59, 0.95, 9.1], [-12.11, 0.0, 9.98], [-10.59, 3.66, 10.86], [-12.11, 1.37, 11.39], [-10.59, 2.29, 12.29], [-12.11, 3.2, 13.19], [-10.59, 0.9, 13.67], [-12.11, 0.0, 14.58], [-10.59, 3.68, 15.48], [-12.11, 1.39, 15.97], [-10.59, 2.29, 16.87], [-12.11, 3.2, 17.78], [-10.59, 0.9, 18.26], [-12.11, 0.0, 19.17], [-10.6, 3.66, 20.06], [-12.13, 1.38, 20.61], [-10.61, 2.27, 21.48], [-12.04, 3.26, 22.44], [-10.61, 0.97, 22.98], [-12.17, 4.55, 23.97], [-10.4, 4.19, 25.01], [-9.08, 1.64, 6.66], [-7.57, 2.24, 7.64], [-9.08, 3.31, 8.49], [-7.57, 0.95, 9.1], [-9.08, 0.0, 9.98], [-7.57, 3.66, 10.86], [-9.08, 1.37, 11.39], [-7.57, 2.29, 12.29], [-9.08, 3.2, 13.19], [-7.57, 0.9, 13.67], [-9.08, 0.0, 14.58], [-7.57, 3.68, 15.48], [-9.08, 1.39, 15.97], [-7.57, 2.29, 16.87], [-9.08, 3.2, 17.78], [-7.57, 0.9, 18.26], [-9.08, 0.0, 19.17], [-7.58, 3.66, 20.05], [-9.08, 1.34, 20.62], [-7.55, 2.29, 21.49], [-9.11, 3.21, 22.35], [-7.52, 1.02, 22.99], [-9.01, 4.57, 23.69], [-7.63, 3.76, 24.69], [-6.05, 1.64, 6.66], [-4.54, 2.24, 7.64], [-6.05, 3.31, 8.49], [-4.54, 0.95, 9.1], [-6.05, 0.0, 9.98], [-4.54, 3.66, 10.86], [-6.05, 1.37, 11.39], [-4.54, 2.29, 12.29], [-6.05, 3.2, 13.19], [-4.54, 0.9, 13.67], [-6.05, 0.0, 14.58], [-4.54, 3.68, 15.48], [-6.05, 1.39, 15.97], [-4.54, 2.29, 16.87], [-6.05, 3.2, 17.78], [-4.54, 0.9, 18.26], [-6.05, 0.0, 19.17], [-4.54, 3.66, 20.05], [-6.05, 1.38, 20.58], [-4.56, 2.33, 21.51], [-6.09, 3.29, 22.32], [-4.57, 0.99, 22.93], [-6.0, 4.45, 23.95], [-4.37, 3.44, 24.36], [-3.03, 1.64, 6.66], [-1.51, 2.24, 7.64], [-3.03, 3.31, 8.49], [-1.51, 0.95, 9.1], [-3.03, 0.0, 9.98], [-1.51, 3.66, 10.86], [-3.03, 1.37, 11.39], [-1.51, 2.29, 12.29], [-3.03, 3.2, 13.19], [-1.51, 0.9, 13.67], [-3.03, 0.0, 14.58], [-1.51, 3.68, 15.48], [-3.03, 1.39, 15.97], [-1.51, 2.29, 16.87], [-3.03, 3.2, 17.78], [-1.51, 0.9, 18.26], [-3.03, 0.0, 19.17], [-1.5, 3.66, 20.01], [-3.05, 1.35, 20.58], [-1.5, 2.27, 21.39], [-2.94, 3.25, 22.25], [-1.5, 0.96, 22.86], [-3.07, 4.59, 23.64], [-1.66, 4.53, 25.05], [-0.0, 1.64, 6.66], [-13.62, 2.24, 7.64], [-0.0, 3.31, 8.49], [-13.62, 0.95, 9.1], [-0.0, 0.0, 9.98], [-13.62, 3.66, 10.86], [-15.13, 1.37, 11.39], [-13.62, 2.29, 12.29], [0.0, 3.2, 13.19], [-13.62, 0.9, 13.67], [0.0, 0.0, 14.58], [-13.62, 3.68, 15.48], [0.0, 1.39, 15.97], [-13.62, 2.29, 16.87], [0.0, 3.2, 17.78], [-13.62, 0.9, 18.26], [0.0, 0.0, 19.17], [-13.62, 3.68, 20.1], [-15.09, 1.38, 20.59], [-13.61, 2.35, 21.57], [-0.09, 3.26, 22.35], [-13.64, 1.0, 23.0], [-0.01, 4.59, 23.8], [-13.74, 3.51, 24.46], [-14.25, 2.9, 42.94], [-9.22, 2.9, 43.77], [-9.95, 0.6, 42.39], [-12.84, 0.61, 42.29], [-13.77, 0.62, 39.63], [-9.01, 0.62, 39.7], [-9.96, 2.91, 38.4], [-12.77, 2.91, 38.4], [-13.74, 2.91, 35.78], [-8.98, 2.91, 35.78], [-9.96, 0.62, 34.5], [-12.77, 0.62, 34.5], [-13.74, 0.62, 31.89], [-8.98, 0.62, 31.88], [-9.92, 2.89, 30.57], [-12.74, 2.94, 30.63], [-13.73, 3.21, 28.04], [-8.96, 2.57, 27.93], [-10.26, 0.2, 26.92], [-12.9, 0.94, 26.72], [-6.69, 2.9, 42.94], [-1.65, 2.9, 43.77], [-2.38, 0.6, 42.39], [-5.28, 0.61, 42.29], [-6.2, 0.62, 39.63], [-1.44, 0.62, 39.7], [-2.39, 2.91, 38.4], [-5.2, 2.91, 38.4], [-6.17, 2.91, 35.78], [-1.42, 2.91, 35.78], [-2.39, 0.62, 34.5], [-5.2, 0.62, 34.5], [-6.17, 0.62, 31.89], [-1.42, 0.62, 31.88], [-2.44, 2.91, 30.64], [-5.24, 2.93, 30.57], [-6.13, 3.11, 27.89], [-1.38, 2.71, 28.05], [-2.41, 0.38, 26.88], [-5.15, 0.84, 26.64]], "largest_force_eV_per_A": 0.051}, "run_times": ["structure search with the learned potential PET-MAD and D3 (160 atoms): 276 s on 16 vCPUs (AMD EPYC).", "r²SCAN+rVV10 potentials and edges of a bulk crystal in our DFT code, 2 runs (4 to 6 atoms): 3 to 13 s each on 16 vCPUs (AMD EPYC).", "HSE06 band edges of a bulk crystal in our DFT code, 2 runs (4 to 6 atoms): 5 to 11 s each on 16 vCPUs (AMD EPYC, Intel Xeon).", "r²SCAN+rVV10 relaxation of a slab in our DFT code, 3 runs (40 to 160 atoms): 35 to 371 s each on 16 vCPUs (AMD EPYC, Intel Xeon).", "r²SCAN+rVV10 single point of a slab in our DFT code, 3 runs (40 to 160 atoms): 55 to 174 s each on 16 vCPUs (AMD EPYC, Intel Xeon)."]}